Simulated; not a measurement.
{"series": "Selective deposition: each precursor on a layer of CF₃COOH [trifluoroacetic acid] on amorphous SiO₂ with 4.1 OH per nm²", "what_changes": "the precursor", "about": "These values are gathered from the members' own records, and the series may have further members that aren't given here. A pair of members is compared in the methods that have both. The methods disagree on it if two put it in opposite orders, each by more than any stated margin, and it's otherwise too close to tell if one is within that margin. Signs are counted likewise. A percentage is null where the mean size is within the margin. Agreement between methods doesn't show that they're right.", "quantities": [{"quantity": "the whole precursor's adsorption energy on the full layer, in eV", "methods_and_checks": ["Plane-wave PAW DFT on slabs in the DFT code. Learned potentials proposed the structures, r²SCAN+rVV10 converged them, and any other method is a single point on those. Energies have no zero-point terms. Each member has the fastest of its searched reactions, by transition-state theory at 250 °C and 10 Pa, so the sort can change along the series. A product can fall back until its by-product leaves, or until a further step uses it up, which is assumed to take a second. An H atom that splits off an arriving molecule on a metal is assumed not to return. The layer is one packing in a small periodic cell, on an ideal slab, and a missing molecule repeats in every cell. A real layer has a range of gaps, and boundaries and dirt, and can spread aside to make room. A co-reactant can also change it, as by hydrolysing a silane's remaining ligands. So these numbers don't say whether a real film grows. No barrier in a layer has been checked against a measurement. Forty cases on layers were searched again, from another seed and with twice the effort. In r²SCAN+rVV10, 76 bound states moved by 0.06 eV on average (5% of the binding), and three were lower by 0.2 to 0.9 eV. 126 reactions' tops moved by 0.15 eV (13% of their mean distance from the gas's level): 12 were lower by 0.2 to 1.3 eV, and 14 higher by 0.2 to 1.0. So the fastest rate at 250 °C moved over a hundredfold on 17 of 75 faces. Both searches share their potentials and their rules for sites, and can miss the same path. These are calculated steps on ideal slabs, and no forecast of whether or where a film grows, even where the methods agree. A rule that we built on such steps called 22 of 50 published cases of selective deposition rightly (44%), where always saying “no selectivity” gets 25."], "members": [{"member": "HfCl₄ [hafnium tetrachloride]", "r²SCAN+rVV10": -0.77, "rev-vdW-DF2": -0.53, "optB88-vdW": -0.77, "HSE06-D3(BJ)": -0.65, "ωB97M-V": -0.79}, {"member": "Mo(CO)₆ [hexacarbonylmolybdenum]", "r²SCAN+rVV10": -0.62, "rev-vdW-DF2": -0.44, "optB88-vdW": -0.74, "HSE06-D3(BJ)": -0.51, "ωB97M-V": -0.62}, {"member": "MoCl₅ [molybdenum pentachloride]", "r²SCAN+rVV10": -0.68, "rev-vdW-DF2": -0.48, "optB88-vdW": -0.75, "HSE06-D3(BJ)": -0.56}, {"member": "MoO₂Cl₂ [dichlorodioxomolybdenum]", "r²SCAN+rVV10": -0.53, "rev-vdW-DF2": -0.34, "optB88-vdW": -0.53, "HSE06-D3(BJ)": -0.42, "ωB97M-V": -0.48}, {"member": "Ru(EtCp)₂ [bis(ethylcyclopentadienyl)ruthenium]", "r²SCAN+rVV10": -0.72, "rev-vdW-DF2": -0.62, "optB88-vdW": -0.98, "HSE06-D3(BJ)": -0.68, "ωB97M-V": -0.76}, {"member": "Ru(tmm)(CO)₃ [tricarbonyl(trimethylenemethane)ruthenium]", "r²SCAN+rVV10": -0.64, "rev-vdW-DF2": -0.5, "optB88-vdW": -0.77, "HSE06-D3(BJ)": -0.52, "ωB97M-V": -0.62}, {"member": "RuO₄ [ruthenium tetroxide]", "r²SCAN+rVV10": -0.47, "rev-vdW-DF2": -0.32, "optB88-vdW": -0.49, "HSE06-D3(BJ)": -0.39}]}, {"quantity": "the energy of the fastest reaction's top on the full layer, from the reactants, in eV", "methods_and_checks": ["Plane-wave PAW DFT on slabs in the DFT code. Learned potentials proposed the structures, r²SCAN+rVV10 converged them, and any other method is a single point on those. Energies have no zero-point terms. Each member has the fastest of its searched reactions, by transition-state theory at 250 °C and 10 Pa, so the sort can change along the series. A product can fall back until its by-product leaves, or until a further step uses it up, which is assumed to take a second. An H atom that splits off an arriving molecule on a metal is assumed not to return. The layer is one packing in a small periodic cell, on an ideal slab, and a missing molecule repeats in every cell. A real layer has a range of gaps, and boundaries and dirt, and can spread aside to make room. A co-reactant can also change it, as by hydrolysing a silane's remaining ligands. So these numbers don't say whether a real film grows. No barrier in a layer has been checked against a measurement. Forty cases on layers were searched again, from another seed and with twice the effort. In r²SCAN+rVV10, 76 bound states moved by 0.06 eV on average (5% of the binding), and three were lower by 0.2 to 0.9 eV. 126 reactions' tops moved by 0.15 eV (13% of their mean distance from the gas's level): 12 were lower by 0.2 to 1.3 eV, and 14 higher by 0.2 to 1.0. So the fastest rate at 250 °C moved over a hundredfold on 17 of 75 faces. Both searches share their potentials and their rules for sites, and can miss the same path. These are calculated steps on ideal slabs, and no forecast of whether or where a film grows, even where the methods agree. A rule that we built on such steps called 22 of 50 published cases of selective deposition rightly (44%), where always saying “no selectivity” gets 25."], "members": [{"member": "HfCl₄ [hafnium tetrachloride]", "note": "O–H* + HfCl₄ → O–HfCl₃* + HCl.", "r²SCAN+rVV10": 0.5, "rev-vdW-DF2": 0.82, "optB88-vdW": 0.48, "ωB97M-V": 0.48}, {"member": "HfCp(NMe₂)₃ [(cyclopentadienyl)tris(dimethylamido)hafnium]", "note": "[C₂F₃O₂]* + HfCp(NMe₂)₃ → NMe₂* + [C₂F₃O₂]Hf(C₅H₅)(NMe₂)₂, where the inhibitor's group is in square brackets. Its top is a constrained structure, and no saddle.", "r²SCAN+rVV10": 0.18, "rev-vdW-DF2": 0.54, "optB88-vdW": 0.03, "HSE06-D3(BJ)": 0.64, "ωB97M-V": -0.02}, {"member": "Mo(CO)₆ [hexacarbonylmolybdenum]", "note": "[C₂F₃O₂]* + Mo(CO)₆ → [C₂F₃O₂]Mo(CO)₅* + CO, where the inhibitor's group is in square brackets.", "r²SCAN+rVV10": 0.8, "rev-vdW-DF2": 1.01, "optB88-vdW": 0.63, "HSE06-D3(BJ)": 0.96, "ωB97M-V": 0.75}, {"member": "MoCl₅ [molybdenum pentachloride]", "note": "[C₂F₃O₂]* + MoCl₅ → Cl* + [C₂F₃O₂]MoCl₄, where the inhibitor's group is in square brackets.", "r²SCAN+rVV10": 1.18, "rev-vdW-DF2": 1.28, "optB88-vdW": 0.9, "HSE06-D3(BJ)": 1.35}, {"member": "MoO₂Cl₂ [dichlorodioxomolybdenum]", "note": "O–H* + MoO₂Cl₂ → O–MoO₂Cl* + HCl.", "r²SCAN+rVV10": 0.85, "rev-vdW-DF2": 1.14, "optB88-vdW": 0.89, "HSE06-D3(BJ)": 1.14, "ωB97M-V": 0.96}, {"member": "Ru(EtCp)₂ [bis(ethylcyclopentadienyl)ruthenium]", "note": "[C₂F₃O₂]* + Ru(EtCp)₂ → EtCp* + [C₂F₃O₂]Ru(EtCp), where the inhibitor's group is in square brackets. Its top is a constrained structure, and no saddle. ", "r²SCAN+rVV10": 2.56, "rev-vdW-DF2": 2.66, "optB88-vdW": 2.17, "HSE06-D3(BJ)": 3.05, "ωB97M-V": 2.76}, {"member": "Ru(tmm)(CO)₃ [tricarbonyl(trimethylenemethane)ruthenium]", "note": "[C₂F₃O₂]* + Ru(tmm)(CO)₃ → [C₂F₃O₂]Ru(tmm)(CO)₂* + CO, where the inhibitor's group is in square brackets.", "r²SCAN+rVV10": 1.36, "rev-vdW-DF2": 1.39, "optB88-vdW": 1.05, "HSE06-D3(BJ)": 1.4, "ωB97M-V": 1.17}, {"member": "RuO₄ [ruthenium tetroxide]", "note": "O–H* + RuO₄ → O–RuO₃(OH)*.", "r²SCAN+rVV10": 1.36, "rev-vdW-DF2": 1.57, "optB88-vdW": 1.34, "HSE06-D3(BJ)": 1.71}]}, {"quantity": "the whole precursor's adsorption energy on the layer with one molecule missing, in eV", "methods_and_checks": ["Plane-wave PAW DFT on slabs in the DFT code. Learned potentials proposed the structures, r²SCAN+rVV10 converged them, and any other method is a single point on those. Energies have no zero-point terms. Each member has the fastest of its searched reactions, by transition-state theory at 250 °C and 10 Pa, so the sort can change along the series. A product can fall back until its by-product leaves, or until a further step uses it up, which is assumed to take a second. An H atom that splits off an arriving molecule on a metal is assumed not to return. The layer is one packing in a small periodic cell, on an ideal slab, and a missing molecule repeats in every cell. A real layer has a range of gaps, and boundaries and dirt, and can spread aside to make room. A co-reactant can also change it, as by hydrolysing a silane's remaining ligands. So these numbers don't say whether a real film grows. No barrier in a layer has been checked against a measurement. Forty cases on layers were searched again, from another seed and with twice the effort. In r²SCAN+rVV10, 76 bound states moved by 0.06 eV on average (5% of the binding), and three were lower by 0.2 to 0.9 eV. 126 reactions' tops moved by 0.15 eV (13% of their mean distance from the gas's level): 12 were lower by 0.2 to 1.3 eV, and 14 higher by 0.2 to 1.0. So the fastest rate at 250 °C moved over a hundredfold on 17 of 75 faces. Both searches share their potentials and their rules for sites, and can miss the same path. These are calculated steps on ideal slabs, and no forecast of whether or where a film grows, even where the methods agree. A rule that we built on such steps called 22 of 50 published cases of selective deposition rightly (44%), where always saying “no selectivity” gets 25."], "members": [{"member": "HfCl₄ [hafnium tetrachloride]", "r²SCAN+rVV10": -0.96, "rev-vdW-DF2": -0.62, "optB88-vdW": -0.9, "HSE06-D3(BJ)": -0.91, "ωB97M-V": -1.05}, {"member": "HfCp(NMe₂)₃ [(cyclopentadienyl)tris(dimethylamido)hafnium]", "r²SCAN+rVV10": -0.8, "rev-vdW-DF2": -0.66, "optB88-vdW": -1.1, "HSE06-D3(BJ)": -0.77, "ωB97M-V": -0.89}, {"member": "Mo(CO)₆ [hexacarbonylmolybdenum]", "r²SCAN+rVV10": -0.68, "rev-vdW-DF2": -0.5, "optB88-vdW": -0.81, "HSE06-D3(BJ)": -0.62, "ωB97M-V": -0.69}, {"member": "MoCl₅ [molybdenum pentachloride]", "r²SCAN+rVV10": -0.73, "rev-vdW-DF2": -0.58, "optB88-vdW": -0.89, "HSE06-D3(BJ)": -0.78}, {"member": "MoO₂Cl₂ [dichlorodioxomolybdenum]", "r²SCAN+rVV10": -0.73, "rev-vdW-DF2": -0.56, "optB88-vdW": -0.8, "HSE06-D3(BJ)": -0.77, "ωB97M-V": -0.76}, {"member": "Ru(EtCp)₂ [bis(ethylcyclopentadienyl)ruthenium]", "r²SCAN+rVV10": -0.85, "rev-vdW-DF2": -0.72, "optB88-vdW": -1.14, "HSE06-D3(BJ)": -0.79, "ωB97M-V": -0.94}, {"member": "Ru(tmm)(CO)₃ [tricarbonyl(trimethylenemethane)ruthenium]", "r²SCAN+rVV10": -0.65, "rev-vdW-DF2": -0.53, "optB88-vdW": -0.8, "HSE06-D3(BJ)": -0.6, "ωB97M-V": -0.67}, {"member": "RuO₄ [ruthenium tetroxide]", "r²SCAN+rVV10": -0.53, "rev-vdW-DF2": -0.38, "optB88-vdW": -0.53, "HSE06-D3(BJ)": -0.51, "ωB97M-V": -0.48}]}, {"quantity": "the energy of the fastest reaction's top on the layer with one molecule missing, from the reactants, in eV", "methods_and_checks": ["Plane-wave PAW DFT on slabs in the DFT code. Learned potentials proposed the structures, r²SCAN+rVV10 converged them, and any other method is a single point on those. Energies have no zero-point terms. Each member has the fastest of its searched reactions, by transition-state theory at 250 °C and 10 Pa, so the sort can change along the series. A product can fall back until its by-product leaves, or until a further step uses it up, which is assumed to take a second. An H atom that splits off an arriving molecule on a metal is assumed not to return. The layer is one packing in a small periodic cell, on an ideal slab, and a missing molecule repeats in every cell. A real layer has a range of gaps, and boundaries and dirt, and can spread aside to make room. A co-reactant can also change it, as by hydrolysing a silane's remaining ligands. So these numbers don't say whether a real film grows. No barrier in a layer has been checked against a measurement. Forty cases on layers were searched again, from another seed and with twice the effort. In r²SCAN+rVV10, 76 bound states moved by 0.06 eV on average (5% of the binding), and three were lower by 0.2 to 0.9 eV. 126 reactions' tops moved by 0.15 eV (13% of their mean distance from the gas's level): 12 were lower by 0.2 to 1.3 eV, and 14 higher by 0.2 to 1.0. So the fastest rate at 250 °C moved over a hundredfold on 17 of 75 faces. Both searches share their potentials and their rules for sites, and can miss the same path. These are calculated steps on ideal slabs, and no forecast of whether or where a film grows, even where the methods agree. A rule that we built on such steps called 22 of 50 published cases of selective deposition rightly (44%), where always saying “no selectivity” gets 25."], "members": [{"member": "HfCl₄ [hafnium tetrachloride]", "note": "O–H* + HfCl₄ → O–HfCl₃* + HCl.", "r²SCAN+rVV10": -0.36, "rev-vdW-DF2": -0.13, "optB88-vdW": -0.42, "HSE06-D3(BJ)": -0.33, "ωB97M-V": -0.37}, {"member": "HfCp(NMe₂)₃ [(cyclopentadienyl)tris(dimethylamido)hafnium]", "note": "O–H* + HfCp(NMe₂)₃ → O–Hf(C₅H₅)(NMe₂)₂* + HNMe₂. ", "rev-vdW-DF2": -0.64, "optB88-vdW": -1.13, "HSE06-D3(BJ)": -0.64, "ωB97M-V": -0.84}, {"member": "Mo(CO)₆ [hexacarbonylmolybdenum]", "note": "Mo(CO)₆ → Mo(CO)₅* + CO.", "r²SCAN+rVV10": 0.76, "rev-vdW-DF2": 0.98, "optB88-vdW": 0.54, "HSE06-D3(BJ)": 0.85, "ωB97M-V": 0.64}, {"member": "MoCl₅ [molybdenum pentachloride]", "note": "O–H* + MoCl₅ → O–MoCl₄* + HCl.", "r²SCAN+rVV10": 0.34, "rev-vdW-DF2": 0.53, "optB88-vdW": 0.19, "HSE06-D3(BJ)": 0.4}, {"member": "MoO₂Cl₂ [dichlorodioxomolybdenum]", "note": "O–H* + MoO₂Cl₂ → O–MoO₂Cl* + HCl.", "r²SCAN+rVV10": 0.26, "rev-vdW-DF2": 0.55, "optB88-vdW": 0.3, "HSE06-D3(BJ)": 0.32, "ωB97M-V": 0.34}, {"member": "Ru(EtCp)₂ [bis(ethylcyclopentadienyl)ruthenium]", "note": "O–H* + Ru(EtCp)₂ → O–Ru(EtCp)* + EtCpH.", "r²SCAN+rVV10": 1.68, "rev-vdW-DF2": 1.86, "optB88-vdW": 1.33, "HSE06-D3(BJ)": 2.11, "ωB97M-V": 1.93}, {"member": "Ru(tmm)(CO)₃ [tricarbonyl(trimethylenemethane)ruthenium]", "note": "[C₂F₃O₂]* + Ru(tmm)(CO)₃ → [C₂F₃O₂]Ru(tmm)(CO)₂* + CO, where the inhibitor's group is in square brackets.", "rev-vdW-DF2": 1.32, "optB88-vdW": 0.9, "HSE06-D3(BJ)": 1.23, "ωB97M-V": 0.94}, {"member": "RuO₄ [ruthenium tetroxide]", "note": "O–H* + RuO₄ → O–RuO₃(OH)*.", "r²SCAN+rVV10": 0.76, "rev-vdW-DF2": 0.92, "optB88-vdW": 0.72, "HSE06-D3(BJ)": 0.94, "ωB97M-V": 0.99}]}]}